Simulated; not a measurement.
{"material": "P2₁/m Pt₆Si₅(001) on P6₃22 SrTa₄O₁₁(11-20)", "family": "metals on semiconductors and insulators", "design": {"substrate": "SrTa4O11", "film": "Pt6Si5", "fit": 1}, "method": "One abrupt interface between two stoichiometric slabs in vacuum, at 0 K, with the film strained to the substrate. Indices are on the axes of each space group's standard setting. Each crystal was relaxed beforehand in r²SCAN+rVV10 in VASP. The learned potential PET-MAD ranked its faces and endings, and with D3 chose the arrangement, and but for magnetic metals and some other magnets set the film's thinning and inner displacements and each slab's far face, which DFT holds as they are. r²SCAN+rVV10 in our DFT code (PAW, 480 eV, dipole correction) relaxed up to 6 Å on each side of the interface, and the same atoms of each slab alone, for up to three pairs of endings. The values are those of the pair with the highest work of separation less the cost of its two cuts, which is the potential's less what the bare slabs gain in DFT. Band edges are those of the unstrained bulk crystals in HSE06, plus any spin–orbit shift from r²SCAN in VASP, lined up by the atoms' potentials in each slab's middle, and followed to the interface along any field there.", "check_against_measurements": {"summary": "The barriers were compared with published measurements on 249 pairs, whatever face was measured and with a pair's two barriers related by its measured gap, and were 0.45 eV off for electrons and 0.53 for holes (root mean square), with the largest misses on wide gaps. Their differences between two substrates under one metal beat predicting none, though for electrons only narrowly without the gaps of over 5 eV, but those between two metals on one substrate didn't: they were 0.44 eV off against 0.38, though 70% of those measured at 0.2 eV or more had the right sign. The works were compared with those of 62 pairs, mostly from liquid drops on ceramics or glass and then raised by 28% (the median by which the solid metals' calculated surface energies exceed their liquids' measured surface tensions), and were 0.76 J/m² too high on average, most of all on nitrides, SiC and diamond, and their differences were worse than predicting none (1.04 against 0.54 J/m²). The dipole is unchecked. Where two metals' barriers were calculated to differ by 0.65 eV or more, the measured difference was typically a third of that, so a ranking of metals is the calculation's, and may not hold in real contacts. The 25 electron barriers that were calculated at 0.6 eV or less, with 1.5 eV or more for holes, were 0.5 eV too low on average. About a fifth of the library was added after this comparison: most of its magnets, ordered alloys and semimetals, every crystal of over 24 atoms, and those with Pr, Nd or a noble gas. Eleven electron barriers with those metals, seven of them Cr's, were then 0.77 eV off, or 0.43 without Cr on BN, which was 2.2 eV too low. Three more were stopped unfinished.", "properties": {"electron barrier": {"bar": "missed, with an error in a change of substrate of 0.63 eV, against a bar of 0.40 and 1.31 for predicting no change", "least_change_taken_as_resolved": "0.65 eV"}, "hole barrier": {"bar": "missed, with an error in a change of substrate of 0.80 eV, against a bar of 0.40 and 1.71 for predicting no change", "least_change_taken_as_resolved": "0.8 eV"}}, "failed": {"a barrier's change between two metals on one substrate": "an error of 0.44 eV, against a bar of 0.40 and 0.38 for predicting no change", "work of separation": "an error in a change of 1.04 J/m², against a bar of 0.45 and 0.54 for predicting no change"}}, "known_limit": "Against measurements of liquid metals on crystals with a gap, this method's works of separation did worse than predicting no change. They are those of ideal, clean faces, and can be many times the measured ones, above all on diamond, SiC and nitrides.", "warnings": ["Only those faces of SrTa₄O₁₁ that have small cells were tried, so it may have one of lower energy.", "Nothing tests how far the two crystals would react in time, or whether this interface could be grown. Other faces, endings or oxygen contents can give very different values."], "caution": "Some of these results are doubtful; see the notes after them.", "substrate": {"formula": "SrTa4O11", "space_group": "P6_322", "lattice_lengths_A": [6.243, 6.243, 12.349], "face": "(11-20)", "cells_in_the_ending": 1, "outer_planes_before_relaxing": "Ta₂O₂, O₆ at 0.6 Å, Ta₃O₂ at 1.2 Å, O₄ at 1.5 Å (the cut goes through a plane of Ta₃O₄, and leaves it partly filled, with Ta₂O₂)", "on_the_relaxed_bare_face": "each element's outermost atom lies at a depth of 0.0 Å for O, 1.2 Å for Ta and 1.6 Å for Sr", "hse06_gap_eV": 4.91, "r2scan_rvv10_gap_without_spin_orbit_coupling_eV": 4.09, "spin_orbit_coupling_included": true, "bare_ionisation_energy_eV": 8.98, "bare_electron_affinity_eV": 4.07}, "film": {"formula": "Pt6Si5", "space_group": "P2_1/m", "lattice_lengths_A": [6.174, 3.518, 15.455], "face": "(001)", "cells_in_the_ending": 1, "outer_planes_before_relaxing": "Si, PtSi at 0.8 Å, Pt₂ at 2.5 Å", "on_the_relaxed_bare_face": "each element's outermost atom lies at a depth of 0.0 Å for Si and 0.5 Å for Pt", "note": "The lattice lengths are the unstrained crystal's, and the bare levels the strained film's.", "bare_work_function_eV": 5.01}, "fit": "6 cells of Pt₆Si₅(001) on 1 of SrTa₄O₁₁(11-20), with [010] along [1-100], in 133.5 Å² and 324 atoms; the film is strained by +2.5% and +0.0% in the plane and −0.7% along its normal", "values": {"electron_barrier_eV": 0.85, "hole_barrier_eV": 4.06, "work_of_separation_J_per_m2": 1.4, "shortest_distance_across_A": 1.63, "interface_dipole_eV": 0.09}, "standard_errors": {}, "definitions": {"electron_barrier_eV": "The substrate's conduction edge less the Fermi level.", "hole_barrier_eV": "The Fermi level less the substrate's valence edge.", "work_of_separation_J_per_m2": "The energy to part the interface into two relaxed slabs, with the film still strained.", "shortest_distance_across_A": "The shortest distance between an atom of the substrate and one of the film.", "interface_dipole_eV": "How far joining raises the film's levels against the substrate's, from where a common vacuum level puts them."}, "search": ["the learned potential PET-MAD, with D3's dispersion, relaxed 72 placings of 9 pairs of endings, and has a work of separation of 1.41 J/m² for this one", "SrTa₄O₁₁ ends, before relaxing and in one cell of its face, in Ta₂O₂, O₆ at 0.6 Å, Ta₃O₂ at 1.2 Å, O₄ at 1.5 Å (the cut goes through a plane of Ta₃O₄, and leaves it partly filled, with Ta₂O₂)", "Pt₆Si₅ ends, before relaxing and in one cell of its face, in Si, PtSi at 0.8 Å, Pt₂ at 2.5 Å"], "other_endings": ["in the same DFT with SrTa₄O₁₁ ending in TaO₄, Sr₂Ta₂O₄ at 0.9 Å, TaO₄ at 1.6 Å, Ta₂O₂ at 1.9 Å (the cut goes through a plane of Ta₃O₆, and leaves it partly filled, with TaO₄), which ranks 0.09 J/m² behind: electron barrier 0.90 eV, hole barrier 4.01 eV, dipole +1.43 eV and work of separation 1.30 J/m², with a bare ionisation energy of 7.58 eV for SrTa₄O₁₁ and Si–O nearest across (its joined cell's furthest atom, of Si, moved 1.12 Å; less sure, for a rearranged bare slab and the start of a reaction or of mixing)", "in the same DFT with SrTa₄O₁₁ ending in TaO₄, Sr₂Ta₂O₄ at 0.9 Å, TaO₄ at 1.6 Å, Ta₂O₂ at 1.9 Å (the cut goes through a plane of Ta₃O₆, and leaves it partly filled, with TaO₄) and Pt₆Si₅ ending in PtSi, Pt at 0.4 Å, Pt at 2.0 Å, PtSi at 2.3 Å, which ranks 0.16 J/m² behind: electron barrier 1.33 eV, hole barrier 3.58 eV, dipole +1.16 eV and work of separation 1.27 J/m², with a bare ionisation energy of 7.58 eV for SrTa₄O₁₁, a bare work function of 5.17 eV for Pt₆Si₅ and Si–O nearest across (its joined cell's furthest atom, of Si, moved 0.97 Å; less sure, for a rearranged bare slab)"], "bonding": "shortest distance across 1.63 Å (Si–O, the film's atom first); contacts within 1.17 times their covalent radii and 0.7 Å of both atoms' shortest: Si–O 4.5 per nm² at 1.63–1.80 Å, Pt–O 0.7 per nm² at 2.16 Å, Pt–Ta 4.5 per nm² at 2.54–2.82 Å", "structure": {"cell_A": [[10.814, 0.0, 0.0], [0.0, 12.349, 0.0], [0.0, 0.0, 48.0]], "symbols": "Ta O O O O Sr Sr Ta Ta O O O O O O O O Ta O O Ta Ta O O O O O O Ta Ta O O Ta O O O O Sr Sr Ta Ta O O O O O O O O Ta O O Ta Ta O O O O O O Ta Ta O O Ta O O O O Sr Sr Ta Ta O O O O O O O O Ta O O Ta Ta O O O O O O Ta Ta O O Ta O O O O Sr Sr Ta Ta O O O O O O O O Ta O O Ta Ta O O O O O O Ta Ta O O Ta O O O O Sr Sr Ta Ta O O O O O O O O Ta O O Ta Ta O O O O O O Ta Ta O O Ta O O O O Sr Sr Ta Ta O O O O O O O O Ta O O Ta Ta O O O O O O Ta Ta O O Pt Si Pt Pt Si Pt Si Pt Si Pt Pt Si Si Pt Pt Si Si Pt Pt Si Pt Si Pt Si Pt Pt Si Pt Si Pt Si Pt Pt Si Si Pt Pt Si Si Pt Pt Si Pt Si Pt Si Pt Pt Si Pt Si Pt Si Pt Pt Si Si Pt Pt Si Si Pt Pt Si Pt Si Pt Si Pt Pt Si Pt Si Pt Si Pt Pt Si Si Pt Pt Si Si Pt Pt Si Pt Si Pt Si Pt Pt Si Pt Si Pt Si Pt Pt Si Si Pt Pt Si Si Pt Pt Si Pt Si Pt Si Pt Pt Si Pt Si Pt Si Pt Pt Si Si Pt Pt Si Si Pt Pt Si Pt Si", "substrate_atoms": 192, "positions_from_the_learned_potential_A": [[5.41, 12.35, 7.68], [1.62, 7.32, 7.19], [9.2, 5.03, 7.18], [4.67, 1.76, 7.08], [6.14, 10.58, 7.09], [7.54, 3.19, 7.95], [3.29, 9.16, 7.95], [7.03, 9.28, 8.29], [3.8, 3.06, 8.3], [7.13, 0.7, 8.03], [3.87, 6.57, 8.11], [6.95, 5.78, 8.11], [3.69, 11.66, 8.03], [5.59, 8.27, 8.75], [5.24, 4.07, 8.75], [9.34, 12.34, 9.0], [1.48, 0.02, 9.01], [5.41, 6.17, 9.15], [8.44, 8.07, 8.32], [2.39, 4.27, 8.32], [8.95, 5.95, 8.66], [1.87, 6.4, 8.67], [0.0, 6.17, 9.05], [2.05, 8.05, 9.67], [8.78, 4.3, 9.67], [3.45, 1.96, 9.7], [7.39, 10.38, 9.69], [5.42, 12.34, 9.61], [7.54, 0.16, 10.07], [3.27, 12.19, 10.07], [7.69, 2.01, 10.23], [3.12, 10.34, 10.23], [10.81, 12.35, 10.19], [6.64, 6.6, 10.57], [4.18, 5.75, 10.57], [10.46, 1.92, 10.58], [0.36, 10.42, 10.58], [1.77, 3.13, 11.26], [9.05, 9.22, 11.27], [1.77, 9.21, 11.27], [9.05, 3.14, 11.27], [1.82, 0.47, 11.26], [9.11, 6.58, 11.12], [1.71, 5.76, 11.12], [9.0, 11.87, 11.26], [0.33, 8.11, 11.89], [10.48, 4.24, 11.89], [4.07, 12.29, 11.93], [6.75, 0.06, 11.93], [0.01, 6.17, 12.09], [3.11, 8.07, 12.15], [7.71, 4.28, 12.15], [3.46, 6.13, 12.3], [7.38, 6.21, 12.3], [5.41, 6.17, 12.76], [7.41, 8.08, 12.76], [3.41, 4.27, 12.76], [8.81, 1.91, 12.79], [2.0, 10.44, 12.79], [10.81, 0.0, 12.8], [1.94, 0.0, 13.22], [8.88, 0.0, 13.22], [2.34, 1.91, 13.38], [8.48, 10.44, 13.38], [5.41, 0.0, 13.45], [1.33, 6.17, 13.57], [9.48, 6.17, 13.57], [5.07, 1.91, 13.72], [5.74, 10.44, 13.72], [7.21, 3.09, 14.34], [3.6, 9.26, 14.34], [7.21, 9.26, 14.34], [3.6, 3.09, 14.34], [7.21, 0.43, 14.34], [3.6, 6.6, 14.34], [7.21, 5.75, 14.34], [3.6, 11.92, 14.34], [5.74, 8.08, 14.95], [5.07, 4.27, 14.95], [9.48, 0.0, 15.11], [1.33, 0.0, 15.11], [5.41, 6.17, 15.22], [8.48, 8.08, 15.3], [2.34, 4.27, 15.3], [8.88, 6.17, 15.45], [1.94, 6.17, 15.45], [10.81, 6.17, 15.88], [2.0, 8.08, 15.88], [8.81, 4.27, 15.88], [3.41, 1.91, 15.92], [7.41, 10.44, 15.92], [5.41, 0.0, 15.92], [7.34, 0.0, 16.34], [3.47, 0.0, 16.34], [7.74, 1.91, 16.5], [3.07, 10.44, 16.5], [10.81, 0.0, 16.57], [6.74, 6.17, 16.69], [4.07, 6.17, 16.69], [10.48, 1.91, 16.84], [0.34, 10.44, 16.84], [1.8, 3.09, 17.46], [9.01, 9.26, 17.46], [1.8, 9.26, 17.46], [9.01, 3.09, 17.46], [1.8, 0.43, 17.46], [9.01, 6.6, 17.46], [1.8, 5.75, 17.46], [9.01, 11.92, 17.46], [0.34, 8.08, 18.08], [10.48, 4.27, 18.08], [4.07, 0.0, 18.23], [6.74, 0.0, 18.23], [10.81, 6.17, 18.35], [3.07, 8.08, 18.42], [7.74, 4.27, 18.42], [3.47, 6.17, 18.58], [7.34, 6.17, 18.58], [5.41, 6.17, 19.0], [7.41, 8.08, 19.0], [3.41, 4.27, 19.0], [8.81, 1.91, 19.04], [2.0, 10.44, 19.04], [10.81, 0.0, 19.04], [1.94, 0.0, 19.46], [8.88, 0.0, 19.46], [2.34, 1.91, 19.62], [8.48, 10.44, 19.62], [5.41, 0.0, 19.69], [1.33, 6.17, 19.81], [9.48, 6.17, 19.81], [5.07, 1.91, 19.96], [5.74, 10.44, 19.96], [7.23, 3.08, 20.57], [3.62, 9.32, 20.58], [7.22, 9.27, 20.57], [3.61, 3.06, 20.56], [7.18, 0.43, 20.61], [3.62, 6.6, 20.63], [7.23, 5.73, 20.57], [3.63, 11.97, 20.66], [5.77, 8.07, 21.23], [5.07, 4.26, 21.19], [9.41, 0.01, 21.36], [1.22, 12.23, 21.25], [5.45, 6.16, 21.44], [8.47, 8.07, 21.61], [2.37, 4.31, 21.63], [8.89, 6.19, 21.68], [1.92, 6.18, 21.65], [0.01, 6.26, 22.14], [2.09, 8.11, 22.18], [8.85, 4.29, 22.16], [3.44, 1.92, 22.19], [7.46, 10.43, 22.16], [5.53, 0.01, 22.4], [7.53, 12.34, 22.58], [3.71, 0.08, 22.81], [7.85, 1.94, 22.74], [3.19, 10.51, 22.9], [0.07, 12.29, 22.71], [6.89, 6.0, 22.89], [4.32, 6.17, 23.06], [10.61, 1.92, 22.95], [0.45, 10.4, 23.14], [1.96, 3.09, 23.81], [9.01, 9.24, 23.79], [1.94, 9.26, 23.73], [9.22, 3.04, 23.63], [1.72, 0.46, 23.68], [9.1, 6.58, 23.9], [1.91, 5.93, 23.77], [9.19, 11.87, 23.69], [0.48, 8.08, 24.47], [10.7, 4.28, 24.14], [3.85, 0.35, 24.67], [7.03, 0.02, 24.52], [0.09, 6.18, 24.51], [3.21, 8.06, 24.72], [8.26, 4.25, 25.05], [3.65, 6.25, 24.84], [7.28, 6.27, 24.8], [5.5, 5.37, 25.2], [7.02, 8.02, 24.87], [2.74, 4.63, 25.64], [9.08, 1.86, 25.15], [2.08, 10.44, 25.41], [0.12, 0.11, 25.74], [2.06, 0.21, 25.65], [8.56, 0.11, 25.6], [2.09, 2.05, 26.29], [8.98, 10.53, 25.88], [2.04, 9.93, 40.88], [0.24, 8.42, 40.92], [0.24, 12.27, 40.46], [2.04, 7.8, 38.99], [2.04, 11.61, 38.93], [0.24, 10.07, 38.64], [0.24, 8.1, 37.31], [2.04, 6.56, 36.52], [0.24, 10.85, 36.43], [0.24, 8.3, 34.93], [2.04, 10.62, 34.83], [2.04, 6.85, 34.02], [0.24, 9.94, 33.17], [0.24, 7.6, 32.2], [2.04, 11.36, 32.21], [2.05, 8.91, 31.28], [0.2, 12.09, 30.25], [0.22, 8.04, 29.46], [1.97, 10.53, 29.63], [2.14, 8.16, 28.05], [0.44, 11.83, 27.78], [2.22, 10.25, 27.1], [2.04, 3.75, 40.88], [0.24, 2.24, 40.92], [0.24, 6.09, 40.46], [2.04, 1.62, 38.99], [2.04, 5.44, 38.93], [0.24, 3.9, 38.64], [0.24, 1.93, 37.31], [2.04, 0.39, 36.52], [0.24, 4.68, 36.43], [0.24, 2.12, 34.93], [2.04, 4.45, 34.83], [2.04, 0.67, 34.02], [0.24, 3.77, 33.17], [0.19, 1.44, 32.15], [2.02, 5.1, 32.08], [2.0, 2.74, 31.1], [0.31, 5.78, 30.23], [0.26, 2.03, 29.34], [2.19, 4.39, 29.34], [2.19, 1.9, 27.99], [10.63, 5.9, 27.07], [2.09, 5.18, 27.09], [5.65, 9.93, 40.88], [3.85, 8.42, 40.92], [3.84, 12.27, 40.46], [5.64, 7.8, 38.99], [5.64, 11.61, 38.93], [3.84, 10.07, 38.64], [3.84, 8.1, 37.31], [5.64, 6.56, 36.52], [3.84, 10.85, 36.43], [3.85, 8.3, 34.93], [5.65, 10.62, 34.83], [5.65, 6.85, 34.02], [3.85, 9.94, 33.17], [3.83, 7.58, 32.29], [5.63, 11.35, 32.2], [5.71, 8.98, 31.25], [3.84, 12.04, 30.35], [3.94, 8.36, 29.69], [5.71, 10.68, 29.56], [5.67, 8.5, 27.92], [3.65, 11.97, 27.83], [5.67, 10.88, 27.18], [5.65, 3.75, 40.88], [3.85, 2.24, 40.92], [3.84, 6.09, 40.46], [5.64, 1.62, 38.99], [5.64, 5.44, 38.93], [3.84, 3.9, 38.64], [3.84, 1.93, 37.31], [5.64, 0.39, 36.52], [3.84, 4.68, 36.43], [3.85, 2.12, 34.93], [5.65, 4.45, 34.83], [5.65, 0.67, 34.02], [3.85, 3.77, 33.17], [3.78, 1.46, 32.13], [5.65, 5.19, 32.18], [5.57, 2.9, 31.24], [3.86, 5.99, 30.32], [4.15, 2.04, 29.33], [5.64, 4.63, 29.48], [5.79, 2.53, 27.67], [3.95, 6.53, 27.71], [5.64, 4.99, 26.96], [9.25, 9.93, 40.88], [7.45, 8.42, 40.92], [7.45, 12.27, 40.46], [9.25, 7.8, 38.99], [9.25, 11.61, 38.93], [7.45, 10.07, 38.64], [7.45, 8.1, 37.31], [9.25, 6.56, 36.52], [7.45, 10.85, 36.43], [7.45, 8.3, 34.93], [9.25, 10.62, 34.83], [9.25, 6.85, 34.02], [7.45, 9.94, 33.17], [7.48, 7.62, 32.17], [9.25, 11.31, 32.16], [9.27, 9.0, 31.11], [7.39, 12.22, 30.36], [7.58, 8.26, 29.38], [9.1, 10.8, 29.48], [9.37, 7.84, 27.74], [7.21, 0.31, 27.77], [9.64, 10.09, 27.31], [9.25, 3.75, 40.88], [7.45, 2.24, 40.92], [7.45, 6.09, 40.46], [9.25, 1.62, 38.99], [9.25, 5.44, 38.93], [7.45, 3.9, 38.64], [7.45, 1.93, 37.31], [9.25, 0.39, 36.52], [7.45, 4.68, 36.43], [7.45, 2.12, 34.93], [9.25, 4.45, 34.83], [9.25, 0.67, 34.02], [7.45, 3.77, 33.17], [7.44, 1.46, 32.26], [9.25, 5.16, 32.17], [9.23, 2.78, 31.16], [7.5, 5.96, 30.27], [7.24, 2.27, 29.63], [9.27, 4.45, 29.51], [9.06, 2.31, 28.0], [7.66, 6.04, 27.6], [8.87, 4.31, 26.66]], "relaxed_positions_A": [[5.41, 12.35, 7.68], [1.62, 7.32, 7.19], [9.2, 5.03, 7.18], [4.67, 1.76, 7.08], [6.14, 10.58, 7.09], [7.54, 3.19, 7.95], [3.29, 9.16, 7.95], [7.03, 9.28, 8.29], [3.8, 3.06, 8.3], [7.13, 0.7, 8.03], [3.87, 6.57, 8.11], [6.95, 5.78, 8.11], [3.69, 11.66, 8.03], [5.59, 8.27, 8.75], [5.24, 4.07, 8.75], [9.34, 12.34, 9.0], [1.48, 0.02, 9.01], [5.41, 6.17, 9.15], [8.44, 8.07, 8.32], [2.39, 4.27, 8.32], [8.95, 5.95, 8.66], [1.87, 6.4, 8.67], [0.0, 6.17, 9.05], [2.05, 8.05, 9.67], [8.78, 4.3, 9.67], [3.45, 1.96, 9.7], [7.39, 10.38, 9.69], [5.42, 12.34, 9.61], [7.54, 0.16, 10.07], [3.27, 12.19, 10.07], [7.69, 2.01, 10.23], [3.12, 10.34, 10.23], [10.81, 12.35, 10.19], [6.64, 6.6, 10.57], [4.18, 5.75, 10.57], [10.46, 1.92, 10.58], [0.36, 10.42, 10.58], [1.77, 3.13, 11.26], [9.05, 9.22, 11.27], [1.77, 9.21, 11.27], [9.05, 3.14, 11.27], [1.82, 0.47, 11.26], [9.11, 6.58, 11.12], [1.71, 5.76, 11.12], [9.0, 11.87, 11.26], [0.33, 8.11, 11.89], [10.48, 4.24, 11.89], [4.07, 12.29, 11.93], [6.75, 0.06, 11.93], [0.01, 6.17, 12.09], [3.11, 8.07, 12.15], [7.71, 4.28, 12.15], [3.46, 6.13, 12.3], [7.38, 6.21, 12.3], [5.41, 6.17, 12.76], [7.41, 8.08, 12.76], [3.41, 4.27, 12.76], [8.81, 1.91, 12.79], [2.0, 10.44, 12.79], [10.81, 0.0, 12.8], [1.94, 0.0, 13.22], [8.88, 0.0, 13.22], [2.34, 1.91, 13.38], [8.48, 10.44, 13.38], [5.41, 0.0, 13.45], [1.33, 6.17, 13.57], [9.48, 6.17, 13.57], [5.07, 1.91, 13.72], [5.74, 10.44, 13.72], [7.21, 3.09, 14.34], [3.6, 9.26, 14.34], [7.21, 9.26, 14.34], [3.6, 3.09, 14.34], [7.21, 0.43, 14.34], [3.6, 6.6, 14.34], [7.21, 5.75, 14.34], [3.6, 11.92, 14.34], [5.74, 8.08, 14.95], [5.07, 4.27, 14.95], [9.48, 0.0, 15.11], [1.33, 0.0, 15.11], [5.41, 6.17, 15.22], [8.48, 8.08, 15.3], [2.34, 4.27, 15.3], [8.88, 6.17, 15.45], [1.94, 6.17, 15.45], [10.81, 6.17, 15.88], [2.0, 8.08, 15.88], [8.81, 4.27, 15.88], [3.41, 1.91, 15.92], [7.41, 10.44, 15.92], [5.41, 0.0, 15.92], [7.34, 0.0, 16.34], [3.47, 0.0, 16.34], [7.74, 1.91, 16.5], [3.07, 10.44, 16.5], [10.81, 0.0, 16.57], [6.74, 6.17, 16.69], [4.07, 6.17, 16.69], [10.48, 1.91, 16.84], [0.34, 10.44, 16.84], [1.8, 3.09, 17.46], [9.01, 9.26, 17.46], [1.8, 9.26, 17.46], [9.01, 3.09, 17.46], [1.8, 0.43, 17.46], [9.01, 6.6, 17.46], [1.8, 5.75, 17.46], [9.01, 11.92, 17.46], [0.34, 8.08, 18.08], [10.48, 4.27, 18.08], [4.07, 0.0, 18.23], [6.74, 0.0, 18.23], [10.81, 6.17, 18.35], [3.07, 8.08, 18.42], [7.74, 4.27, 18.42], [3.47, 6.17, 18.58], [7.34, 6.17, 18.58], [5.41, 6.17, 19.0], [7.41, 8.08, 19.0], [3.41, 4.27, 19.0], [8.81, 1.91, 19.04], [2.0, 10.44, 19.04], [10.81, 0.0, 19.04], [1.94, 0.0, 19.46], [8.88, 0.0, 19.46], [2.34, 1.91, 19.62], [8.48, 10.44, 19.62], [5.41, 0.0, 19.69], [1.33, 6.17, 19.81], [9.48, 6.17, 19.81], [5.07, 1.91, 19.96], [5.74, 10.44, 19.96], [7.22, 3.09, 20.59], [3.62, 9.32, 20.61], [7.22, 9.27, 20.6], [3.61, 3.07, 20.59], [7.19, 0.44, 20.58], [3.61, 6.59, 20.62], [7.23, 5.73, 20.56], [3.63, 11.97, 20.63], [5.77, 8.07, 21.22], [5.07, 4.26, 21.19], [9.41, 0.02, 21.35], [1.21, 12.23, 21.23], [5.46, 6.16, 21.47], [8.48, 8.07, 21.59], [2.38, 4.31, 21.63], [8.88, 6.18, 21.71], [1.92, 6.2, 21.68], [0.02, 6.26, 22.1], [2.11, 8.11, 22.18], [8.88, 4.28, 22.13], [3.44, 1.9, 22.18], [7.47, 10.43, 22.15], [5.54, 0.01, 22.34], [7.55, 12.35, 22.57], [3.73, 0.06, 22.84], [7.86, 1.94, 22.72], [3.22, 10.51, 22.92], [0.09, 12.27, 22.72], [6.93, 6.0, 22.86], [4.34, 6.22, 23.06], [10.62, 1.9, 22.96], [0.47, 10.39, 23.11], [1.98, 3.07, 23.82], [9.03, 9.23, 23.79], [1.95, 9.25, 23.77], [9.24, 3.04, 23.62], [1.72, 0.43, 23.71], [9.12, 6.57, 23.87], [1.92, 5.94, 23.77], [9.21, 11.86, 23.66], [0.48, 8.08, 24.43], [10.73, 4.28, 24.12], [3.86, 0.4, 24.66], [7.04, 0.02, 24.47], [0.09, 6.17, 24.54], [3.21, 8.05, 24.74], [8.33, 4.28, 25.03], [3.65, 6.23, 24.88], [7.32, 6.26, 24.83], [5.52, 5.34, 25.16], [7.08, 8.0, 24.88], [2.72, 4.61, 25.64], [9.03, 1.86, 25.13], [2.01, 10.45, 25.41], [0.08, 0.13, 25.75], [2.04, 0.22, 25.68], [8.53, 0.11, 25.6], [2.08, 2.05, 26.32], [8.95, 10.53, 25.86], [2.03, 9.92, 40.84], [0.23, 8.41, 40.88], [0.22, 12.26, 40.42], [2.02, 7.79, 38.95], [2.02, 11.61, 38.89], [0.22, 10.06, 38.6], [0.22, 8.1, 37.27], [2.02, 6.56, 36.48], [0.22, 10.84, 36.39], [0.23, 8.29, 34.89], [2.02, 10.61, 34.79], [2.03, 6.84, 33.98], [0.22, 9.93, 33.13], [0.23, 7.56, 32.18], [2.02, 11.36, 32.19], [2.03, 8.91, 31.28], [0.18, 12.07, 30.26], [0.29, 8.0, 29.45], [1.92, 10.51, 29.61], [2.11, 8.09, 27.94], [0.38, 11.83, 27.79], [2.13, 10.22, 27.11], [2.03, 3.74, 40.84], [0.23, 2.23, 40.88], [0.22, 6.08, 40.42], [2.02, 1.62, 38.95], [2.02, 5.43, 38.89], [0.22, 3.89, 38.6], [0.22, 1.92, 37.27], [2.02, 0.38, 36.48], [0.22, 4.67, 36.39], [0.23, 2.12, 34.89], [2.02, 4.44, 34.79], [2.03, 0.66, 33.98], [0.22, 3.76, 33.13], [0.18, 1.43, 32.12], [2.03, 5.1, 32.06], [1.99, 2.74, 31.14], [0.29, 5.78, 30.28], [0.25, 2.02, 29.35], [2.14, 4.35, 29.34], [2.18, 2.02, 28.02], [10.64, 5.92, 27.07], [2.08, 5.16, 27.1], [5.63, 9.92, 40.84], [3.83, 8.41, 40.88], [3.83, 12.26, 40.42], [5.63, 7.79, 38.95], [5.63, 11.61, 38.89], [3.83, 10.06, 38.6], [3.83, 8.1, 37.27], [5.63, 6.56, 36.48], [3.83, 10.84, 36.39], [3.83, 8.29, 34.89], [5.63, 10.61, 34.79], [5.63, 6.84, 33.98], [3.83, 9.93, 33.13], [3.84, 7.54, 32.25], [5.62, 11.35, 32.17], [5.66, 8.95, 31.2], [3.81, 12.03, 30.32], [3.84, 8.32, 29.63], [5.65, 10.64, 29.53], [5.63, 8.51, 27.92], [3.62, 11.89, 27.8], [5.6, 10.83, 27.09], [5.63, 3.74, 40.84], [3.83, 2.23, 40.88], [3.83, 6.08, 40.42], [5.63, 1.62, 38.95], [5.63, 5.43, 38.89], [3.83, 3.89, 38.6], [3.83, 1.92, 37.27], [5.63, 0.38, 36.48], [3.83, 4.67, 36.39], [3.83, 2.12, 34.89], [5.63, 4.44, 34.79], [5.63, 0.66, 33.98], [3.83, 3.76, 33.13], [3.79, 1.44, 32.08], [5.63, 5.17, 32.15], [5.59, 2.86, 31.19], [3.85, 5.94, 30.28], [4.17, 2.02, 29.24], [5.65, 4.59, 29.45], [5.8, 2.46, 27.6], [3.98, 6.45, 27.67], [5.65, 4.91, 26.91], [9.24, 9.92, 40.84], [7.44, 8.41, 40.88], [7.43, 12.26, 40.42], [9.23, 7.79, 38.95], [9.23, 11.61, 38.89], [7.43, 10.06, 38.6], [7.43, 8.1, 37.27], [9.23, 6.56, 36.48], [7.43, 10.84, 36.39], [7.43, 8.29, 34.89], [9.23, 10.61, 34.79], [9.24, 6.84, 33.98], [7.43, 9.93, 33.13], [7.44, 7.6, 32.14], [9.23, 11.32, 32.14], [9.26, 8.96, 31.11], [7.37, 12.18, 30.29], [7.53, 8.28, 29.36], [9.12, 10.73, 29.46], [9.34, 7.87, 27.83], [7.1, 0.22, 27.7], [9.65, 10.07, 27.27], [9.24, 3.74, 40.84], [7.44, 2.23, 40.88], [7.43, 6.08, 40.42], [9.23, 1.62, 38.95], [9.23, 5.43, 38.89], [7.43, 3.89, 38.6], [7.43, 1.92, 37.27], [9.23, 0.38, 36.48], [7.43, 4.67, 36.39], [7.43, 2.12, 34.89], [9.23, 4.44, 34.79], [9.24, 0.66, 33.98], [7.43, 3.76, 33.13], [7.43, 1.42, 32.19], [9.22, 5.17, 32.15], [9.2, 2.79, 31.15], [7.48, 5.96, 30.26], [7.27, 2.23, 29.52], [9.28, 4.46, 29.5], [9.12, 2.41, 28.02], [7.63, 6.01, 27.6], [8.88, 4.32, 26.66]], "largest_force_eV_per_A": 0.04}, "notes_on_the_results": {"warnings": ["SrTa₄O₁₁'s bare levels, and so the dipole, are those of its partly filled plane, and may be far from a real surface's. So may the line-up, where the crystals hardly bond.", "Alone, the slab of SrTa₄O₁₁ has rearranged, moving an atom of Sr by 1.2 Å. Its bare levels are that slab's, and the work is measured against it.", "Alone, the slab of Pt₆Si₅ has rearranged, moving an atom of Si by 2.0 Å. Its bare levels are that slab's, and the work is measured against it."]}, "run_times": ["structure search with the learned potential PET-MAD and D3 (324 atoms): 1,329 s on 16 vCPUs (Intel Xeon).", "r²SCAN+rVV10 potentials and edges of a bulk crystal in our DFT code (32 atoms): 9 s on 16 vCPUs (AMD EPYC).", "HSE06 band edges of a bulk crystal in our DFT code (32 atoms): 24 s on 60 vCPUs (AMD EPYC).", "r²SCAN+rVV10 relaxation of a slab in our DFT code, 7 runs (132 to 324 atoms): 249 to 3,356 s each on 16 vCPUs (AMD EPYC, Intel Xeon).", "r²SCAN+rVV10 single point of a slab in our DFT code, 3 runs (324 atoms): 445 to 538 s each on 60 vCPUs (AMD EPYC, Intel Xeon).", "r²SCAN+rVV10 single point of a slab in our DFT code, 4 runs (132 to 192 atoms): 145 to 289 s each on 16 vCPUs (AMD EPYC, Intel Xeon)."]}